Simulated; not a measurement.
{"formula": "Ca5Ir19Si12", "space_group": "P-62m", "property": "orbital make-up of the electronic states", "method": {"name": "r²SCAN, with Löwdin's projections of the states", "program": "our DFT code", "known_error": "In our tests on 61 crystals, our DFT code and VASP agreed within 0.05 eV on a centre and 1 point on a share nine times in ten, but another choice of orbitals often changes a share by 10 to 60% of itself, and typically moves a centre by 0.1 eV, or by 0.3 for an early metal's d and 0.7 for a metal's p."}, "notes": ["Our DFT code projects the states on free atoms' orbitals, made orthogonal by Löwdin's method, and our own script averages over energy, so counts and shares are approximate.", "A shell's centre is the mean energy of the middle 80% of its filled states, over all its element's atoms, and its marks are the means around their 10% and 90% points. Its count includes its share of the bonds, so a formally empty shell has one too.", "Energies are from the Fermi level, and states are counted down to −12 eV, or −17 for Si 3p. A shell may have gaps between its marks, so its centre is a mean and needn't be a level. Weight in a distant band can pull a mark far out, and the centre too.", "Densities of states are of both spins, and are converged to about 5%, except beside narrow peaks and in dips. Those at the Fermi level are averaged over about 0.1 eV, so beside a steep edge they take in its tail.", "The rest of the states lies in shells that aren't named, such as most elements' outer s, or in no orbital, as between the atoms. Most metals' empty p shells aren't projected on, so their neighbours' counts and shares take in part of that weight.", "The empty d shell of Ca is projected on for the shares, and not for the counts.", "The d shell of Ca is wide enough to take in part of the neighbours' states, so its weight at the Fermi level can be too high.", "These states are calculated without spin–orbit coupling, which would split Ir 5d."], "values": {"filled_shells": {"Ir 5d": {"electrons_per_atom": 8.2, "centre_eV": -3.24, "lower_mark_eV": -6.1, "upper_mark_eV": -1.1}, "Si 3p": {"electrons_per_atom": 2.9, "centre_eV": -4.55, "lower_mark_eV": -6.9, "upper_mark_eV": -1.3}}, "states_at_the_fermi_level_per_eV_per_atom": 0.3, "mean_states_per_eV_per_atom_in_ranges_from_the_fermi_level": {"−1.5 to 0 eV": 0.64, "−0.3 to 0 eV": 0.32, "0 to 0.3 eV": 0.3, "0 to 1.5 eV": 0.32}, "shares_at_the_fermi_level_percent": {"Ir 5d": 58, "Si 3p": 20, "Ca 3d": 10, "the rest": 12}, "states_at_the_fermi_level_per_eV_per_atom_of_its_element": {"Ca 3d": 0.21, "Ir 5d": 0.33, "Si 3p": 0.18}}, "structure": {"cell": {"a": 12.729, "c": 3.99}, "sites": [["Ca", "2c", "1/3", "2/3", 0], ["Ca", "3g", 0.182, 0, 0.5], ["Ir", "1a", 0, 0, 0], ["Ir", "3f", 0.5536, 0, 0], ["Ir", "3g", 0.7172, 0, 0.5], ["Ir", "6j", 0.1845, 0.8058, 0], ["Ir", "6k", 0.1259, 0.4876, 0.5], ["Si", "3f", 0.3704, 0, 0], ["Si", "3f", 0.817, 0, 0], ["Si", "6k", 0.1673, 0.6885, 0.5]], "relaxed_in": "r²SCAN", "starting_structure": "a guess, made by putting other elements into another crystal's structure, and relaxing or resizing it with learned potentials"}, "ground_state": {"method": "r²SCAN", "program": "our DFT code", "energy_above_hull_meV_per_atom": 0, "magnetic_order": "none"}, "notes_on_the_results": {"notes": ["Within 1.5 eV of the Fermi level the density of states, per eV and atom and averaged over about 0.1 eV, is highest (1.09) at −1.40 eV. Within 1.5 eV of the Fermi level it is lowest (0.20) at +0.75 eV."]}, "run_times": {"this_property": ["Our DFT code, r²SCAN single point with density of states, 2 runs (36 atoms, 144 k-points, 612-point k-mesh for the density of states): 4.5 to 5.5 min each on 16 vCPUs (Intel Xeon).", "Of these, the runs added for the analysis of the shells (methods run: r²SCAN) used 73 vCPU-minutes.", "Of these, the runs added for the analysis of the Fermi level (methods run: r²SCAN) used 87 vCPU-minutes.", "A calculation may also rest on runs that weren't added for it."]}}